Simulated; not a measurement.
{"property": "segregation of a dopant, solute or vacancy to a planar fault", "host": "Cu", "host_structure": "fcc", "fault": "top of the slip by 1/6[1 1 -2] on (1 1 1)", "guest": "Se on a site of Cu", "series": ["Guests on sites of Cu at the top of the slip by 1/6[1 1 -2] on (1 1 1) in fcc Cu"], "definition": "A segregation energy is that of the cell with the guest at a site, less that with it at the reference, 11.4 Å from the fault's middle. A negative one means that the fault binds the guest. The crystal has slipped by 0.53 of the vector, where its energy is highest, so a negative one lowers the barrier to slip.", "method": "r²SCAN, with plane waves and PAW, in a fixed periodic cell of 132 sites, in which the faults lie 23 Å apart and the guest 8.8 Å from its images. The learned potential PET-MAD, which knows no charge, relaxed 15 starts, with the guest or its neighbours pushed off each site. r²SCAN relaxed every atom, from each ideal site, keeping each start's symmetry, with each atomic plane's centre held sideways. The plane waves faded out smoothly about a cutoff of 450 eV, with Gaussian smearing of 0.2 eV, and energies are taken to zero width. It was relaxed on 4×4×1 k-points, and its energy is on 7×7×2. The DFT code's search for lower electronic states ran on each final structure, on the coarser mesh, and included magnetic ones. PBEsol and RPBE repeated the main sites as single points on r²SCAN's structures, at 360 and 360 eV. The structures were scaled by 0.997 for PBEsol and 1.027 for RPBE, which brings the pure host to that functional's own volume. There is no spin–orbit coupling, and no vibration or temperature. Neighbours are listed out to 3.08 Å, or to 1.22 times the nearest one's distance if that is more.", "known_errors": "These segregation energies haven't been checked against measurements. Wider or longer cells, or denser k-meshes, moved the energies of ten substitutional solutes in nonmagnetic elemental metals by 0.005 eV (5%) on average, and at most by 0.02. Larger cells weren't tried in compounds. A search with three times the starts and no symmetry changed one of 13 cases drawn at random, none of them an interstitial, by over 0.01 eV. That was Ni in TiN, by 0.06, which can leave its site in several directions. A metal's expansion is an estimate, corrected by the finer mesh's stress and a guessed stiffness, and can differ by 0.05 Å from its relaxed structure's.", "segregation_energy_on_the_site_nearest_the_fault's_middle_eV": {"r2SCAN": -0.188, "PBEsol": -0.182, "RPBE": -0.154}, "agreement": "The methods agree on the sign. They span 0.034, or 19% of their mean size.", "sites": [{"height_ang": -1.06, "segregation_energy_eV": {"r2SCAN": -0.188, "PBEsol": -0.182, "RPBE": -0.154}, "r2SCAN": {"without_the_guest": {"neighbours_ang": "2 Cu at 2.471, 9 Cu at 2.529, 1 Cu at 3.018, 1 Cu at 3.081", "bader_charge_e": 0.0}, "neighbours_ang": "2 Cu at 2.534, 2 Cu at 2.573, 2 Cu at 2.579, 1 Cu at 2.586, 4 Cu at 2.608, 1 Cu at 3.076", "move_off_the_site_ang": 0.02, "bader_charge_e": -0.54, "segregation_on_the_coarser_mesh_eV": -0.182}}, {"height_ang": -3.13, "segregation_energy_eV": {"r2SCAN": -0.039, "PBEsol": -0.04, "RPBE": -0.029}, "r2SCAN": {"without_the_guest": {"neighbours_ang": "12 Cu at 2.529", "bader_charge_e": 0.0}, "neighbours_ang": "4 Cu at 2.583, 2 Cu at 2.587, 3 Cu at 2.600, 3 Cu at 2.611", "move_off_the_site_ang": 0.01, "bader_charge_e": -0.54, "segregation_on_the_coarser_mesh_eV": -0.043}}, {"height_ang": -5.19, "segregation_energy_eV": {"r2SCAN": -0.003}, "r2SCAN": {"without_the_guest": {"neighbours_ang": "12 Cu at 2.528", "bader_charge_e": 0.0}, "neighbours_ang": "6 Cu at 2.584, 6 Cu at 2.603", "move_off_the_site_ang": 0.0, "bader_charge_e": -0.54, "segregation_on_the_coarser_mesh_eV": -0.01}}, {"height_ang": -9.32, "segregation_energy_eV": {"r2SCAN": -0.001}, "r2SCAN": {"without_the_guest": {"neighbours_ang": "12 Cu at 2.528", "bader_charge_e": 0.0}, "neighbours_ang": "6 Cu at 2.584, 6 Cu at 2.603", "move_off_the_site_ang": 0.0, "bader_charge_e": -0.54, "segregation_on_the_coarser_mesh_eV": -0.005}}, {"height_ang": -11.39, "role": "the reference", "stands_at_eV": 0.0, "r2SCAN": {"without_the_guest": {"neighbours_ang": "12 Cu at 2.528", "bader_charge_e": 0.0}, "neighbours_ang": "6 Cu at 2.584, 6 Cu at 2.603", "move_off_the_site_ang": 0.0, "bader_charge_e": -0.54}}], "change_in_the_fault's_energy_for_each_percent_of_those_sites_mJ_per_m2": {"about": "It's an estimate for dilute guests spread at random, with no segregation. One part sums the energies on the 6 atomic planes of Cu nearest the fault, and is uncertain by about 0.9, from the reference alone. The other is from the fault's own stress, as each per cent changes the lattice by +0.224%, taken as alike along all axes.", "r2SCAN": -11.4, "its_parts": {"from_the_sites": -13.3, "from_the_lattice": 1.9}}, "relaxation_volume_at_the_reference_from_the_cell's_pressure_r2SCAN_ang3": 7.7, "clean_fault_r2SCAN": {"energy_mJ_per_m2": 187, "expansion_along_the_normal_ang": 0.06, "volume_for_each_site_ang3": 11.46}, "perfect_crystal_r2SCAN": {"space_group": "Fm-3m (225)", "unstrained_cell_to_which_the_indices_refer": {"a_ang": 3.576, "b_ang": 3.576, "c_ang": 3.576, "alpha": 90.0, "beta": 90.0, "gamma": 90.0}, "bulk_modulus_at_fixed_shape_and_sites_GPa": 162}, "structures_r2SCAN": {"about": "The atoms are those nearest the guest, in Å from it, with z along the fault's normal.", "cell_ang": [[7.585, -4.379, 0.0], [0.0, 8.759, 0.0], [-0.594, -0.343, 22.775]], "at_a_height_of_-1.06_ang": ["Se 0.000 0.000 0.000", "Cu -0.582 1.141 2.186", "Cu 0.697 -1.075 2.186", "Cu 1.307 -2.217 0.002", "Cu -1.266 2.240 0.002", "Cu -1.293 -2.232 -0.001", "Cu -2.579 -0.004 -0.001", "Cu -1.277 -0.737 -2.125", "Cu 0.020 1.503 -2.131", "Cu 1.323 2.247 -0.001", "Cu 1.311 -0.734 -2.131", "Cu 2.608 0.022 -0.001", "Cu -1.886 -1.089 2.173", "Cu 1.994 1.151 2.171", "Cu 0.015 -2.923 -2.090", "Cu -2.524 1.475 -2.090", "Cu 2.557 1.476 -2.095", "Cu -0.581 -3.256 2.135", "Cu -3.111 1.125 2.135", "Cu 3.219 -1.065 2.136", "Cu 0.687 3.320 2.136", "Cu -0.584 -0.337 4.213", "Cu -1.842 3.313 2.140", "Cu 1.948 -3.252 2.140", "Cu -3.778 -2.181 -0.005", "Cu 0.021 -4.369 -0.004", "Cu -3.773 2.202 -0.004", "Cu -1.250 3.659 -2.084", "Cu 2.544 -2.912 -2.084", "Cu -1.250 0.740 -4.158"], "at_the_reference": ["Se 0.000 0.000 0.000", "Cu 1.292 2.238 0.000", "Cu 2.584 0.000 0.000", "Cu -1.292 -2.238 0.000", "Cu 1.292 -2.238 0.000", "Cu -2.584 0.000 0.000", "Cu -1.292 2.238 0.000", "Cu -1.294 -0.747 -2.132", "Cu -1.293 0.747 2.132", "Cu 0.000 1.493 -2.132", "Cu 0.000 -1.493 2.132", "Cu 1.293 -0.747 -2.132", "Cu 1.294 0.747 2.132", "Cu -2.541 -1.467 2.092", "Cu 2.541 1.467 -2.092", "Cu 2.541 -1.467 2.092", "Cu 0.000 -2.934 -2.092", "Cu 0.000 2.934 2.092", "Cu -2.541 1.467 -2.092", "Cu 3.793 2.190 0.000", "Cu 0.000 4.379 0.000", "Cu 3.793 -2.190 0.000", "Cu 3.796 -0.728 -2.082", "Cu -1.267 -3.652 2.082", "Cu 1.267 3.652 -2.082", "Cu -3.796 0.728 2.082", "Cu -2.530 2.923 2.082", "Cu -1.267 3.652 -2.082", "Cu 1.267 -3.652 2.082", "Cu 2.530 -2.923 -2.082"]}, "run_times": ["r²SCAN relaxation of the perfect crystal, in the DFT code (1 atoms): 12 s on 8 vCPUs (AMD EPYC).", "r²SCAN single points of the perfect crystal, in the DFT code (11 atoms): 170 s on 8 vCPUs (AMD EPYC).", "r²SCAN relaxations and single points along a slip, in the DFT code, 2 runs (11 atoms): 108 to 1,056 s each on 16 vCPUs (AMD EPYC).", "a search of a guest's sites and forms on the learned potential PET-MAD (132 atoms): 45 s on 16 vCPUs (Intel Xeon).", "r²SCAN runs of the wide cell without a guest, in the DFT code, 2 runs (132 atoms): 91 to 477 s each on 16 vCPUs (AMD EPYC).", "r²SCAN relaxation and single point of a guest at one site, in the DFT code, 5 runs (132 atoms): 869 to 1,255 s each on 16 vCPUs (AMD EPYC).", "PBEsol search for the perfect crystal's volume, in the DFT code (1 atoms): 4 s on 8 vCPUs (AMD EPYC).", "PBEsol single points on r²SCAN's structures, in the DFT code, 3 runs (132 atoms): 320 to 598 s each on 16 vCPUs (AMD EPYC).", "RPBE search for the perfect crystal's volume, in the DFT code (1 atoms): 6 s on 8 vCPUs (AMD EPYC).", "RPBE single points on r²SCAN's structures, in the DFT code, 3 runs (132 atoms): 320 to 593 s each on 16 vCPUs (AMD EPYC)."]}